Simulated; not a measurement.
{"title": "Ordered monolayers of R–OH (R = octadecyl) on bare monoclinic HfO₂(001)", "method": "Plane-wave PAW DFT in VASP 6.6.1, at 0 K with no vibrations. rev-vdW-DF2 relaxed the structures, and r²SCAN+rVV10, optB88-vdW and BEEF-vdW are single points on those. The three vdW-DFs use VASP's recommended PAW datasets at 500 eV, and r²SCAN+rVV10 harder ones at 600 eV. The single points have real-space projectors, a dipole correction and on a metal a finer mesh of k-points than the relaxations. Smearing is Gaussian, of 0.15 eV on a metal and otherwise 0.03, and energies are extrapolated to none. At each density, rigid molecules with extended chains were packed from random starts, the learned potential PET-MAD-S with D3 relaxed and varied the best of those, and DFT relaxed the lowest few. The free molecule is the lowest of up to four conformers, with its chain extended. A second search on the potential began from the lowest arrangements of the heads and their protons that it had found with ethyl tails.", "known_errors": "This kind of calculation missed our marks against measured monolayers, each of which was compared at its measured density, or else at the one with the lowest energy per molecule. For 33 layers the change of work function was off by 0.5 to 0.6 eV (69 to 87%, by the functional), mostly too negative, which is about as poor as guessing one value. Only 8 of those were measured from a clean face, and there rev-vdW-DF2 was off by 0.4 eV (56%). The tilts of 22 were off by 23° (109%), mostly too large. The thicknesses of 13 were off by 18%, and the densities of 18 by 19%, both mostly too small. The energies are unchecked. A second, harder search of 55 random layers found a packing over 0.1 eV lower for 3 of them, by up to 0.3 eV (16%). It moved their changes of work function, which depend strongly on the packing, by about 0.14 eV (12%) on average, and by up to 1.6 eV. Finer k-points moved 16 layers' energies by at most 0.02 eV (0.3% on average). The layer is a perfect crystal with at most three molecules in its cell, on a flat face. So small a cell can space the heads unevenly, which overstates a layer's crowding. A real layer has disordered chains, domains and pinholes, and may rebuild the face, as thiolates do on Cu, Ag and Au by binding adatoms. The search started from the stated form of the head, with acidic protons free to move, so another form may be lower. No barrier to forming the layer, or to its falling apart, was calculated. The energies leave out the entropy that a gas loses on binding, and any solvent, so they don't by themselves say which density forms. ", "face": {"name": "bare monoclinic HfO₂(001)", "made": "The slab was cut from the bulk crystal, with 4 trilayers, of which the lowest is held. Its back is bare and relaxed. It keeps the lattice constants of r²SCAN+rVV10, and was relaxed again in each layer's own cell.", "reference": "In some cells the clean face takes another form, which in rev-vdW-DF2 lowers its energy by 0.26 eV per nm², and changes its work function by +0.32 eV. The energies and changes of work function all count from that form, whose gain per area and vacuum level are from runs in one such cell."}, "molecule": {"formula": "C₁₈H₃₈O", "smiles": "OCCCCCCCCCCCCCCCCCC", "R": "octadecyl"}, "equation": "R–OH → RO* + H*", "notation": "* marks what is on the face, and a negative energy is downhill from the clean face and the gas. The H* is on one of the face's anions. A tilt is from the face's normal, and the thickness runs from the clean face's highest atom to each molecule's highest, both other than H, and is averaged over the cell's molecules. The change of work function is that of the vacuum level over the face, against that under the slab. It leaves out band bending.", "layers": [{"molecules_per_nm²": 3.79, "area_per_molecule_Å²": 26.4, "molecules_in_the_cell": 1, "k_points": "3×3", "energy_of_the_equation_per_molecule_eV": {"rev-vdW-DF2": -3.49, "r²SCAN+rVV10": -3.75, "optB88-vdW": -4.18, "BEEF-vdW": -2.68}, "energy_per_area_in_rev-vdW-DF2_eV_per_nm²": -13.2, "change_of_work_function_eV": {"rev-vdW-DF2": -1.68, "r²SCAN+rVV10": -1.67, "optB88-vdW": -1.68, "BEEF-vdW": -1.63}, "tilt_of_each_tail_degrees": [49], "thickness_Å": 16.0, "gauche_bonds_within_the_cell's_tails": 0, "each_molecule's_bonds_to_the_face_Å": ["O–Hf 2.13, O–Hf 2.18"], "packings_relaxed_with_the_potential": 207, "DFT's_other_packings_above_it_eV_per_molecule": [0.07, 0.19]}, {"molecules_per_nm²": 2.53, "area_per_molecule_Å²": 39.6, "molecules_in_the_cell": 2, "k_points": "2×3", "energy_of_the_equation_per_molecule_eV": {"rev-vdW-DF2": -3.5, "r²SCAN+rVV10": -3.74, "optB88-vdW": -4.19, "BEEF-vdW": -2.71}, "energy_per_area_in_rev-vdW-DF2_eV_per_nm²": -8.8, "change_of_work_function_eV": {"rev-vdW-DF2": -1.46, "r²SCAN+rVV10": -1.47, "optB88-vdW": -1.47, "BEEF-vdW": -1.44}, "tilt_of_each_tail_degrees": [65, 64], "thickness_Å": 11.1, "gauche_bonds_within_the_cell's_tails": 0, "each_molecule's_bonds_to_the_face_Å": ["O–Hf 2.15, O–Hf 2.16", "O–Hf 2.10, O–Hf 2.17"], "packings_relaxed_with_the_potential": 458, "DFT's_other_packings_above_it_eV_per_molecule": [0.12, 0.14]}], "between_the_densities": {"molecules_per_nm²_with_the_lowest_energy_per_molecule": {"rev-vdW-DF2": 2.53, "r²SCAN+rVV10": 3.79, "optB88-vdW": 2.53, "BEEF-vdW": 2.53}, "one_density_is_within_0.05_eV_of_the_lowest_in_every_method": true, "energy_of_each_added_molecule_eV": {"from 2.53 to 3.79 per nm²": {"rev-vdW-DF2": -3.5, "r²SCAN+rVV10": -3.8, "optB88-vdW": -4.2, "BEEF-vdW": -2.6}}, "note": "An added molecule's energy is a small difference between two layers, which magnifies their errors several times."}, "structure_of_one_layer": {"molecules_per_nm²": 3.79, "cell_Å": [[5.089, 0.0, 0.0], [0.0, 5.184, 0.0], [0.0, 0.0, 54.0]], "atoms_Å": ["O 4.04 3.69 1.00 held", "O 1.29 1.03 1.26 held", "Hf 2.81 4.95 1.89 held", "Hf 0.11 2.40 2.10 held", "O 1.55 3.67 2.67 held", "O 3.63 1.30 3.00 held", "O 3.94 3.97 3.57", "O 0.86 1.61 4.02", "Hf 2.49 2.80 4.46", "Hf 4.74 0.21 4.83", "O 1.26 4.19 5.27", "O 3.17 1.28 5.74", "O 3.63 3.81 6.13", "O 0.41 0.94 6.74", "Hf 2.09 4.96 7.06", "Hf 4.35 2.41 7.51", "O 0.88 3.55 7.92", "O 2.77 1.31 8.39", "O 3.21 3.97 8.69", "O -0.04 1.77 9.51", "Hf 1.73 2.78 9.81", "Hf 3.81 0.21 10.02", "O 0.55 4.44 10.59", "O 2.38 1.24 10.94", "O 3.05 3.80 11.20", "C 3.51 3.40 12.50", "C 2.40 3.36 13.55", "C 1.88 4.73 13.99", "C 0.92 4.63 15.17", "C 0.36 5.98 15.64", "C -0.61 5.84 16.82", "C -1.14 7.18 17.34", "C -2.11 7.02 18.50", "C -2.65 8.35 19.03", "C -3.63 8.19 20.19", "C -4.18 9.52 20.72", "C -5.16 9.35 21.88", "C -5.70 10.68 22.41", "C -6.67 10.53 23.58", "C -7.22 11.86 24.09", "C -8.18 11.73 25.27", "C -8.72 13.07 25.76", "C -9.68 12.94 26.94", "H 4.30 4.11 12.82", "H 3.97 2.40 12.42", "H 1.57 2.74 13.17", "H 2.81 2.83 14.43", "H 1.40 5.25 13.14", "H 2.74 5.37 14.27", "H 0.08 3.96 14.91", "H 1.43 4.14 16.02", "H -0.16 6.48 14.79", "H 1.19 6.65 15.92", "H -1.46 5.20 16.52", "H -0.10 5.31 17.64", "H -0.29 7.82 17.65", "H -1.64 7.72 16.52", "H -1.62 6.47 19.33", "H -2.96 6.38 18.19", "H -3.15 8.90 18.21", "H -1.81 8.99 19.35", "H -4.48 7.54 19.88", "H -3.14 7.64 21.02", "H -4.68 10.06 19.89", "H -3.34 10.16 21.03", "H -6.00 8.71 21.57", "H -4.65 8.81 22.71", "H -4.86 11.33 22.71", "H -6.21 11.22 21.59", "H -6.16 10.00 24.42", "H -7.51 9.87 23.29", "H -6.38 12.52 24.37", "H -7.74 12.38 23.26", "H -9.03 11.07 24.99", "H -7.67 11.21 26.11", "H -7.87 13.72 26.04", "H -9.23 13.58 24.92", "H -10.55 12.31 26.68", "H -10.07 13.92 27.26", "H -9.18 12.48 27.81", "H 1.21 5.13 10.90"]}, "run_times": ["rev-vdW-DF2 relaxation of a molecule in VASP, with the learned potential PET-MAD-S choosing the steps, 2 runs (57 atoms): 377 to 434 s each on 32 vCPUs (AMD EPYC).", "single points of a molecule in VASP, in rev-vdW-DF2, optB88-vdW, BEEF-vdW (57 atoms): 462 s on 32 vCPUs (AMD EPYC).", "single points of a molecule in VASP, in r²SCAN+rVV10 (57 atoms): 810 s on 32 vCPUs (AMD EPYC).", "search over packings with the learned potential PET-MAD-S and D3, 6 runs (33 to 81 atoms): 139 to 621 s each on 16 vCPUs (AMD EPYC, Intel Xeon).", "rev-vdW-DF2 relaxation in VASP, with the learned potential PET-MAD-S choosing the steps, 8 runs (72 to 186 atoms): 339 to 2,547 s each on 32 vCPUs (AMD EPYC).", "rev-vdW-DF2 relaxation in VASP, with the learned potential PET-MAD-S choosing the steps, 2 runs (24 atoms): 344 to 567 s each on 16 vCPUs (AMD EPYC).", "single points in VASP, in rev-vdW-DF2, optB88-vdW, BEEF-vdW, 3 runs (72 to 186 atoms): 275 to 1,477 s each on 32 vCPUs (AMD EPYC).", "single points in VASP, in r²SCAN+rVV10, 4 runs (24 to 186 atoms): 340 to 3,971 s each on 32 vCPUs (AMD EPYC, Intel Xeon).", "single points in VASP, in rev-vdW-DF2, with spin, 2 runs (81 to 186 atoms): 354 to 2,217 s each on 32 vCPUs (AMD EPYC, Intel Xeon).", "single points in VASP, in rev-vdW-DF2, optB88-vdW, BEEF-vdW (24 atoms): 328 s on 16 vCPUs (AMD EPYC).", "search over packings with the learned potential PET-MAD-S and D3, 6 runs (90 to 186 atoms): 751 to 2,809 s each on 32 vCPUs (AMD EPYC, Intel Xeon)."]}